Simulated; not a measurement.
{"formula": "Ti5InBi2", "space_group": "I4/mcm", "property": "plasma frequency and Fermi velocity", "method": {"name": "r²SCAN", "program": "The DFT code and BoltzTraP2 26.3.1", "known_error": "In our tests on 28 metals, its plasma frequencies missed the measured ones by 13% in the median and were mostly too high, most of all in the magnets Fe and FeSn, at 1.7 and 2.6 times the measured."}, "notes": ["BoltzTraP2 interpolated the bands from 1170 irreducible k-points. The sums over the Fermi surface are at 300 K, without spin–orbit coupling. The plasma frequency is Drude's, unscreened. All electrons are taken to have one mean free path λ, which isn't calculated. Correlations that make electrons heavier are left out."], "values": {"plasma_frequency_eV": 2.03, "rms_fermi_velocity_1e5_m_per_s": 1.98, "resistivity_times_mean_free_path_1e-16_ohm_m2": 26.5, "lowest_plasma_frequency_eV": 1.36, "highest_plasma_frequency_eV": 2.94, "resistivity_times_mean_free_path_along_best_axis_1e-16_ohm_m2": 14.0, "resistivity_times_mean_free_path_along_worst_axis_1e-16_ohm_m2": 48.0}, "structure": {"cell": {"a": 10.713, "c": 5.429}, "sites": [["Ti", "4b", 0, 0.5, 0.25], ["Ti", "16k", 0.0761, 0.2279, 0], ["In", "4a", 0, 0, 0.25], ["Bi", "8h", 0.1648, 0.6648, 0]], "relaxed_in": "r²SCAN", "starting_structure": "a guess, made by putting other elements into another crystal's structure, and relaxing or resizing it with learned potentials"}, "ground_state": {"method": "r²SCAN", "program": "dft", "energy_above_hull_meV_per_atom": 24, "magnetic_order": "none"}, "notes_on_the_results": {"notes": ["The plasma frequency is 1.36 eV in the ab plane and 2.94 along c, with a root mean square of 2.03. On their own k-mesh, these sums have 0.79 states per eV and atom at the Fermi level.", "The resistivity times λ is 48.0 × 10⁻¹⁶ Ω m² in the ab plane and 14.0 along c, with a harmonic mean of 26.5."]}, "run_times": {"this_property": ["r²SCAN single point with band energies, 9 runs (16 atoms, 160 k-points): from 12 s (bands at 42 k-points) to 84 s (bands at 1,170 k-points) on 16 vCPUs (AMD EPYC), summing to 5.5 min.", "BoltzTraP2, band interpolation and Boltzmann transport, 5 runs (16 atoms, 10 bands): from 3 s (42 irreducible k-points) to 13 s (1,170 irreducible k-points) on 4 vCPUs (AMD EPYC), summing to 27 s.", "Together these used 89 vCPU-minutes."]}}